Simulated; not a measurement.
{"formula": "AcGeBO5", "space_group": "P3_121", "property": "Bader charges", "method": {"name": "r²SCAN, with Bader's analysis of the density", "program": "our DFT code", "known_error": "In our tests on over 100 crystals, our DFT code's and VASP's mean charges of an element differed by 0.01 e in the median, and by about 0.3 e at most, in perchlorates, where our DFT code's match a calculation with all the electrons."}, "notes": ["Sites are numbered by element in the order of the structure's list, and are given only where an element's atoms differ by 0.05 e or more.", "A Bader charge is not an oxidation state: in a salt it's usually smaller, and in an alloy it also counts how the atoms share the space.", "Our own script averages the atoms' charges, and gives any maximum of the density on a bond between two like atoms of a non-metal or metalloid to those atoms.", "The values leave out spin–orbit coupling.", "The remaining notes are on the crystal's structure and ground state.", "The gap in r²SCAN is typically 20 to 30% too narrow, by our tests."], "caution": "The crystal's structure or ground state is in some doubt; see the notes after the results.", "structure": {"cell": {"a": 7.112, "c": 7.027}, "sites": [["Ac", "3a", 0.3948, 0, "1/3"], ["Ge", "3b", 0.4131, 0, "5/6"], ["B", "3a", 0.8919, 0, "1/3"], ["O", "3b", 0.973, 0, "5/6"], ["O", "6c", 0.1431, 0.6034, 0.3392], ["O", "6c", 0.1514, 0.3361, 0.0166]], "relaxed_in": "r²SCAN", "starting_structure": "a guess, made by putting other elements into another crystal's structure, and relaxing or resizing it with learned potentials"}, "values": {"mean_charges_e": {"Ac": 2.41, "Ge": 2.45, "B": 2.44, "O": -1.46}, "charges_of_unlike_sites_e": {"O1": -1.64, "O2": -1.36, "O3": -1.47}, "mean_basin_volumes_Å3": {"Ac": 21.2, "Ge": 8.0, "B": 1.2, "O": 14.5}}, "ground_state": {"method": "r²SCAN", "program": "our DFT code", "energy_above_hull_meV_per_atom": 0, "magnetic_order": "none"}, "notes_on_the_results": {"notes": ["The remaining notes are on the crystal's structure and ground state.", "The crystal's relaxation moved far from the starting structure.", "The crystal's relaxation began in space group P3_1 with 24 atoms in the primitive cell, and ended within 0.03 Å of the higher symmetry of space group P3_121."]}, "run_times": {"this_property": ["Our DFT code, r²SCAN single point with Bader charges (24 atoms, 150 k-points): 31 s on 16 vCPUs (Intel Xeon)."]}}